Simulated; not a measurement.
{"property": "segregation of a dopant, solute or vacancy to a planar fault", "host": "Pt", "host_structure": "fcc", "fault": "top of the slip by 1/6[1 1 -2] on (1 1 1)", "guest": "Ru on a site of Pt", "series": ["Guests on sites of Pt at the top of the slip by 1/6[1 1 -2] on (1 1 1) in fcc Pt"], "definition": "A segregation energy is that of the cell with the guest at a site, less that with it at the reference, 10.3 Å from the fault's middle. A negative one means that the fault binds the guest. The crystal has slipped by 0.88 of the vector, where its energy is highest, so a negative one lowers the barrier to slip.", "method": "r²SCAN, with plane waves and PAW, in a fixed periodic cell of 120 sites, in which the faults lie 23 Å apart and the guest 9.7 Å from its images. The learned potential PET-MAD, which knows no charge, relaxed 15 starts, with the guest or its neighbours pushed off each site. r²SCAN relaxed every atom, from each ideal site, keeping each start's symmetry, with each atomic plane's centre held sideways. The plane waves faded out smoothly about a cutoff of 570 eV, with Gaussian smearing of 0.2 eV, and energies are taken to zero width. It was relaxed on 4×4×1 k-points, and its energy is on 7×7×2. The DFT code's search for lower electronic states ran on each final structure, on the coarser mesh, and included magnetic ones. PBEsol and RPBE repeated the main sites as single points on r²SCAN's structures, at 360 and 360 eV. The structures were scaled by 0.994 for PBEsol and 1.013 for RPBE, which brings the pure host to that functional's own volume. There is no spin–orbit coupling, and no vibration or temperature. Neighbours are listed out to 3.40 Å, or to 1.22 times the nearest one's distance if that is more. The ideal sites, and any forms of the potential's, were relaxed both from a moment of 2 μB on the guest and from none.", "known_errors": "These segregation energies haven't been checked against measurements. Wider or longer cells, or denser k-meshes, moved the energies of ten substitutional solutes in nonmagnetic elemental metals by 0.005 eV (5%) on average, and at most by 0.02. Larger cells weren't tried in compounds. A search with three times the starts and no symmetry changed one of 13 cases drawn at random, none of them an interstitial, by over 0.01 eV. That was Ni in TiN, by 0.06, which can leave its site in several directions. A metal's expansion is an estimate, corrected by the finer mesh's stress and a guessed stiffness, and can differ by 0.05 Å from its relaxed structure's.", "doubts": ["Some of these results are doubtful; see the notes after them."], "segregation_energy_on_the_site_nearest_the_fault's_middle_eV": {"r2SCAN": 0.013, "PBEsol": 0.031, "RPBE": 0.032}, "agreement": "The methods agree on the sign. They span 0.019, or 75% of their mean size.", "lowest_site_near_the_fault": {"height_ang": -5.74, "segregation_energy_eV": {"r2SCAN": -0.026, "PBEsol": -0.034, "RPBE": -0.032}}, "sites": [{"height_ang": -1.17, "segregation_energy_eV": {"r2SCAN": 0.013, "PBEsol": 0.031, "RPBE": 0.032}, "r2SCAN": {"without_the_guest": {"neighbours_ang": "8 Pt at 2.787, 3 Pt at 2.806, 1 Pt at 2.950", "bader_charge_e": -0.01}, "neighbours_ang": "4 Pt at 2.752, 2 Pt at 2.766, 1 Pt at 2.769, 4 Pt at 2.777, 1 Pt at 2.901", "move_off_the_site_ang": 0.02, "bader_charge_e": 0.6, "moment_muB": 1.74, "segregation_on_the_coarser_mesh_eV": 0.026}}, {"height_ang": -3.47, "segregation_energy_eV": {"r2SCAN": -0.011, "PBEsol": 0.001, "RPBE": 0.003}, "r2SCAN": {"without_the_guest": {"neighbours_ang": "3 Pt at 2.782, 6 Pt at 2.787, 3 Pt at 2.806", "bader_charge_e": 0.01}, "neighbours_ang": "6 Pt at 2.760, 4 Pt at 2.765, 2 Pt at 2.771", "move_off_the_site_ang": 0.02, "bader_charge_e": 0.62, "moment_muB": 1.7, "segregation_on_the_coarser_mesh_eV": -0.009}}, {"height_ang": -5.74, "segregation_energy_eV": {"r2SCAN": -0.026, "PBEsol": -0.034, "RPBE": -0.032}, "r2SCAN": {"without_the_guest": {"neighbours_ang": "6 Pt at 2.784, 6 Pt at 2.787", "bader_charge_e": 0.0}, "neighbours_ang": "3 Pt at 2.747, 3 Pt at 2.756, 6 Pt at 2.762", "move_off_the_site_ang": 0.0, "bader_charge_e": 0.6, "moment_muB": 1.55, "segregation_on_the_coarser_mesh_eV": -0.028}}, {"height_ang": -8.01, "segregation_energy_eV": {"r2SCAN": -0.011}, "r2SCAN": {"without_the_guest": {"neighbours_ang": "12 Pt at 2.786", "bader_charge_e": 0.0}, "neighbours_ang": "6 Pt at 2.752, 6 Pt at 2.763", "move_off_the_site_ang": 0.0, "bader_charge_e": 0.6, "moment_muB": 1.56, "segregation_on_the_coarser_mesh_eV": -0.015}}, {"height_ang": -10.29, "role": "the reference", "stands_at_eV": 0.0, "r2SCAN": {"without_the_guest": {"neighbours_ang": "12 Pt at 2.787", "bader_charge_e": 0.0}, "neighbours_ang": "6 Pt at 2.754, 6 Pt at 2.763", "move_off_the_site_ang": 0.0, "bader_charge_e": 0.6, "moment_muB": 1.58}}], "change_in_the_fault's_energy_for_each_percent_of_those_sites_mJ_per_m2": {"about": "It's an estimate for dilute guests spread at random, with no segregation. One part sums the energies on the 6 atomic planes of Pt nearest the fault, and is uncertain by about 1.6, from the reference alone. The other is from the fault's own stress, as each per cent changes the lattice by −0.021%, taken as alike along all axes.", "r2SCAN": -2.1, "its_parts": {"from_the_sites": -1.1, "from_the_lattice": -0.9}}, "relaxation_volume_at_the_reference_from_the_cell's_pressure_r2SCAN_ang3": -1.0, "clean_fault_r2SCAN": {"energy_mJ_per_m2": 338, "expansion_along_the_normal_ang": 0.09, "volume_for_each_site_ang3": 15.37}, "perfect_crystal_r2SCAN": {"space_group": "Fm-3m (225)", "unstrained_cell_to_which_the_indices_refer": {"a_ang": 3.942, "b_ang": 3.942, "c_ang": 3.942, "alpha": 90.0, "beta": 90.0, "gamma": 90.0}, "bulk_modulus_at_fixed_shape_and_sites_GPa": 271}, "structures_r2SCAN": {"about": "The atoms are those nearest the guest, in Å from it, with z along the fault's normal.", "cell_ang": [[8.361, -4.827, 0.0], [0.0, 9.655, 0.0], [-0.167, 1.513, 22.847]], "at_a_height_of_-1.17_ang": ["Ru 0.000 0.000 0.000", "Pt -1.361 -2.391 -0.016", "Pt -2.752 0.015 -0.015", "Pt -0.143 1.519 2.292", "Pt 1.244 -0.885 2.291", "Pt -1.362 -0.787 -2.273", "Pt -1.367 2.407 -0.011", "Pt 1.402 -2.388 -0.013", "Pt 1.399 2.398 -0.004", "Pt 0.018 1.600 -2.270", "Pt 1.395 -0.786 -2.270", "Pt 2.778 0.012 -0.005", "Pt -1.533 -0.887 2.298", "Pt 2.647 1.528 2.328", "Pt -2.785 1.627 -2.311", "Pt 0.017 -3.227 -2.312", "Pt 2.818 1.626 -2.307", "Pt -0.157 -3.312 2.321", "Pt -2.946 1.519 2.322", "Pt -0.148 -0.087 4.609", "Pt 1.242 3.937 2.323", "Pt 4.030 -0.894 2.323", "Pt -4.160 -2.403 -0.016", "Pt -1.551 3.928 2.319", "Pt 2.628 -3.308 2.318", "Pt -4.154 -0.787 -2.314", "Pt -2.758 -3.206 -2.314", "Pt -4.164 2.431 -0.016", "Pt 0.024 -4.822 -0.017", "Pt -1.378 0.814 -4.559"], "at_the_reference": ["Ru 0.000 0.000 0.000", "Pt 0.000 1.591 -2.248", "Pt 1.378 0.794 2.248", "Pt -1.379 0.794 2.248", "Pt 1.379 -0.798 -2.248", "Pt 0.000 -1.594 2.247", "Pt -1.379 -0.798 -2.248", "Pt 1.381 2.392 0.001", "Pt 2.762 -0.002 0.000", "Pt -1.382 2.391 0.001", "Pt -2.763 -0.002 0.001", "Pt 1.381 -2.394 0.000", "Pt -1.382 -2.395 0.000", "Pt 2.800 1.616 -2.277", "Pt -2.800 1.616 -2.277", "Pt 0.000 3.233 2.277", "Pt -2.801 -1.619 2.277", "Pt 2.801 -1.619 2.277", "Pt 0.000 -3.236 -2.277", "Pt 1.394 -0.807 4.533", "Pt 0.000 1.609 4.534", "Pt -1.395 -0.807 4.533", "Pt 1.395 0.804 -4.536", "Pt -1.395 0.804 -4.536", "Pt 2.775 3.213 2.272", "Pt -1.397 4.009 -2.271", "Pt 0.000 -1.612 -4.537", "Pt -4.171 0.794 2.271", "Pt -2.775 3.213 2.272", "Pt 4.171 -0.797 -2.271"]}, "notes_on_the_results": {"doubts": ["In PBEsol the largest moments at the main sites are 0, 0, 0 and 0 μB, unlike r²SCAN's, so its energies are of another magnetic state.", "In RPBE the largest moments at the main sites are 0, 0.34, 0 and 0 μB, unlike r²SCAN's, so its energies are of another magnetic state.", "r²SCAN magnetised the whole cell, though the host isn't a magnet."]}, "run_times": ["r²SCAN relaxation of the perfect crystal, in the DFT code (1 atoms): 16 s on 8 vCPUs (AMD EPYC).", "r²SCAN single points of the perfect crystal, in the DFT code (10 atoms): 279 s on 8 vCPUs (AMD EPYC).", "r²SCAN relaxations and single points along a slip, in the DFT code, 2 runs (10 atoms): 552 to 7,448 s each on 16 vCPUs (Intel Xeon, Intel Xeon 6975P-C).", "a search of a guest's sites and forms on the learned potential PET-MAD (120 atoms): 44 s on 16 vCPUs (Intel Xeon).", "r²SCAN runs of the wide cell without a guest, in the DFT code, 2 runs (120 atoms): 273 to 2,115 s each on 16 vCPUs (AMD EPYC, Intel Xeon 6975P-C).", "r²SCAN relaxation and single point of a guest at one site, in the DFT code, 9 runs (120 atoms): 119 to 330 s each on one H100.", "r²SCAN relaxation and single point of a guest at one site, in the DFT code (120 atoms): 4,046 s on 32 vCPUs (AMD EPYC 9755).", "PBEsol search for the perfect crystal's volume, in the DFT code (1 atoms): 5 s on 8 vCPUs (AMD EPYC).", "PBEsol single points on r²SCAN's structures, in the DFT code, 4 runs (120 atoms): 37 to 40 s each on one H100.", "RPBE search for the perfect crystal's volume, in the DFT code (1 atoms): 5 s on 8 vCPUs (AMD EPYC).", "RPBE single points on r²SCAN's structures, in the DFT code, 4 runs (120 atoms): 49 to 69 s each on one H100."]}